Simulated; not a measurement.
{"material": "P6₃/m Ba₄Ta₂O₉(10-10) on P3₁21 Te(10-10)", "family": "junctions of semiconductors and insulators", "design": {"substrate": "Te", "film": "Ba4Ta2O9", "fit": 1}, "method": "One abrupt interface between two stoichiometric slabs in vacuum, at 0 K, with the film strained to the substrate. Indices are on the axes of each space group's standard setting. Each crystal was relaxed beforehand in r²SCAN+rVV10 in VASP. The learned potential PET-MAD ranked its faces and endings, and with D3 chose the arrangement, and but for magnetic metals and some other magnets set the film's thinning and inner displacements and each slab's far face, which DFT holds as they are. r²SCAN+rVV10 in our DFT code (PAW, 480 eV, dipole correction) relaxed up to 6 Å on each side of the interface, and the same atoms of each slab alone, for up to three pairs of endings. The values are those of the pair with the highest work of separation less the cost of its two cuts, which is the potential's less what the bare slabs gain in DFT. Band edges are those of the unstrained bulk crystals in HSE06, plus any spin–orbit shift from r²SCAN in VASP, lined up by the atoms' potentials in each slab's middle, and followed to the interface along any field there.", "check_against_measurements": {"summary": "The valence offsets were compared with published measurements on 103 pairs, whatever face was measured, and the conduction offsets on 40, many of them derived from measured gaps. They were 0.91 and 0.93 eV off (root mean square). Half of the valence offsets were within 0.38 eV, but 19 missed by over 1 eV, and the worst by 3.9 eV. Sorted afterwards, those with a face that is said to be made neutral by a partly filled plane, or with a warning of a field, did no better than predicting no change, and those with a gap of over 6 eV were about 1.2 eV off. The work and the dipole are unchecked. About a fifth of the library was added after this comparison: most of its magnets, ordered alloys and semimetals, every crystal of over 24 atoms, and those with Pr, Nd or a noble gas.", "properties": {"valence offset": {"bar": "missed, with a mean error in a change of 0.92 eV, against a bar of 0.35 and 1.76 for predicting no change", "least_change_taken_as_resolved": "0.95 eV"}, "conduction offset": {"bar": "missed, with a mean error in a change of 0.70 eV, against a bar of 0.35 and 1.42 for predicting no change", "least_change_taken_as_resolved": "0.95 eV"}}}, "warnings": ["Only those faces of Ba₄Ta₂O₉ that have small cells were tried, so it may have one of lower energy.", "Nothing tests how far the two crystals would react in time, or whether this interface could be grown. Other faces, endings or oxygen contents can give very different values."], "caution": "Some of these results are doubtful; see the notes after them.", "substrate": {"formula": "Te", "space_group": "P3_121", "lattice_lengths_A": [4.467, 4.467, 5.95], "face": "(10-10)", "cells_in_the_ending": 1, "outer_planes_before_relaxing": "Te, Te at 1.0 Å, Te at 2.1 Å", "hse06_gap_eV": 0.41, "r2scan_rvv10_gap_without_spin_orbit_coupling_eV": 0.34, "spin_orbit_coupling_included": true, "bare_ionisation_energy_eV": 4.7, "bare_electron_affinity_eV": 4.29}, "film": {"formula": "Ba4Ta2O9", "space_group": "P6_3/m", "lattice_lengths_A": [6.069, 6.069, 16.417], "face": "(10-10)", "cells_in_the_ending": 1, "outer_planes_before_relaxing": "Ba₂O₂, O at 0.7 Å, O at 1.2 Å, Ta₂ at 1.8 Å (the cut goes through a plane of O₃, and leaves it partly filled, with O)", "on_the_relaxed_bare_face": "each element's outermost atom lies at a depth of 0.0 Å for O, 0.2 Å for Ba and 1.5 Å for Ta", "note": "The lattice lengths are the unstrained crystal's, and the bare levels the strained film's.", "hse06_gap_eV": 5.6, "r2scan_rvv10_gap_without_spin_orbit_coupling_eV": 4.56, "spin_orbit_coupling_included": true, "bare_ionisation_energy_eV": 5.07, "bare_electron_affinity_eV": -0.53}, "fit": "2 cells of Ba₄Ta₂O₉(10-10) on 8 of Te(10-10), with [1-210] along [1-21-6], in 212.6 Å² and 384 atoms; the film is strained by +4.7% and +1.9% in the plane and −2.8% along its normal", "values": {"valence_offset_eV": -1.43, "conduction_offset_eV": 3.75, "work_of_separation_J_per_m2": 0.31, "shortest_distance_across_A": 1.96, "interface_dipole_eV": -1.07, "alignment": "straddling (type I), with the lower conduction edge in Te and the higher valence edge in Te"}, "standard_errors": {}, "definitions": {"valence_offset_eV": "The film's valence edge less the substrate's.", "conduction_offset_eV": "The film's conduction edge less the substrate's.", "work_of_separation_J_per_m2": "The energy to part the interface into two relaxed slabs, with the film still strained.", "shortest_distance_across_A": "The shortest distance between an atom of the substrate and one of the film.", "interface_dipole_eV": "How far joining raises the film's levels against the substrate's, from where a common vacuum level puts them."}, "search": ["the learned potential PET-MAD, with D3's dispersion, relaxed 32 placings, and has a work of separation of 0.34 J/m² for this one", "Te ends, before relaxing and in one cell of its face, in Te, Te at 1.0 Å, Te at 2.1 Å", "Ba₄Ta₂O₉ ends, before relaxing and in one cell of its face, in Ba₂O₂, O at 0.7 Å, O at 1.2 Å, Ta₂ at 1.8 Å (the cut goes through a plane of O₃, and leaves it partly filled, with O)"], "other_endings": [], "bonding": "shortest distance across 1.96 Å (O–Te, the film's atom first); contacts within 1.17 times their covalent radii and 0.7 Å of both atoms' shortest: O–Te 0.5 per nm² at 1.96 Å, Ba–Te 4.7 per nm² at 3.55–4.07 Å", "structure": {"cell_A": [[4.467, 11.901, 0.0], [-17.866, 0.0, 0.0], [0.0, 0.0, 60.48]], "symbols": "Te Te Te Te Te Te Te Te Te Te Te Te Te Te Te Te Te Te Te Te Te Te Te Te Te Te Te Te Te Te Te Te Te Te Te Te Te Te Te Te Te Te Te Te Te Te Te Te Te Te Te Te Te Te Te Te Te Te Te Te Te Te Te Te Te Te Te Te Te Te Te Te Te Te Te Te Te Te Te Te Te Te Te Te Te Te Te Te Te Te Te Te Te Te Te Te Te Te Te Te Te Te Te Te Te Te Te Te Te Te Te Te Te Te Te Te Te Te Te Te Te Te Te Te Te Te Te Te Te Te Te Te Te Te Te Te Te Te Te Te Te Te Te Te Ba Ba O O O O Ta Ta O O O O O Ba Ba Ba Ba O O O O O Ba Ba Ta Ta O O O O O O O O Ba Ba Ta Ta O O O O O Ba Ba Ba Ba O O O O O Ba Ba Ta Ta O O O O O O O O Ba Ba Ta Ta O O O O O Ba Ba Ba Ba O O O O O Ba Ba Ta Ta O O O O O O O O Ba Ba Ta Ta O O O O O Ba Ba Ba Ba O O O O O Ta Ta O O O O Ba Ba Ba Ba O O O O Ta Ta O O O O O Ba Ba Ba Ba O O O O O Ba Ba Ta Ta O O O O O O O O Ba Ba Ta Ta O O O O O Ba Ba Ba Ba O O O O O Ba Ba Ta Ta O O O O O O O O Ba Ba Ta Ta O O O O O Ba Ba Ba Ba O O O O O Ba Ba Ta Ta O O O O O O O O Ba Ba Ta Ta O O O O O Ba Ba Ba Ba O O O O O Ta Ta O O O O Ba Ba", "substrate_atoms": 144, "positions_from_the_learned_potential_A": [[-6.18, 11.79, 7.33], [-12.33, 1.9, 8.24], [-10.58, 3.88, 9.35], [-8.36, 11.89, 11.25], [-10.12, 1.98, 12.26], [-12.81, 3.97, 13.29], [-10.57, 0.0, 15.11], [-12.35, 1.98, 16.13], [-10.57, 3.97, 17.16], [-12.81, 0.0, 18.97], [-10.12, 1.98, 20.0], [-12.81, 3.97, 21.03], [-10.57, 0.0, 22.84], [-12.35, 1.98, 23.87], [-10.55, 4.0, 24.89], [-12.78, 0.02, 26.53], [-10.28, 1.95, 27.84], [-12.85, 3.95, 28.64], [-10.65, 5.84, 7.33], [-12.33, 7.85, 8.24], [-10.58, 9.83, 9.35], [-12.83, 5.94, 11.25], [-10.12, 7.93, 12.26], [-12.81, 9.92, 13.29], [-10.57, 5.95, 15.11], [-12.35, 7.93, 16.13], [-10.57, 9.92, 17.16], [-12.81, 5.95, 18.97], [-10.12, 7.93, 20.0], [-12.81, 9.92, 21.03], [-10.57, 5.95, 22.84], [-12.35, 7.93, 23.87], [-10.61, 9.92, 24.88], [-12.79, 6.06, 26.76], [-10.04, 7.88, 27.8], [-12.83, 9.99, 29.0], [-1.72, 11.79, 7.33], [-7.86, 1.9, 8.24], [-6.12, 3.88, 9.35], [-3.89, 11.89, 11.25], [-5.65, 1.98, 12.26], [-8.34, 3.97, 13.29], [-6.11, 0.0, 15.11], [-7.88, 1.98, 16.13], [-6.11, 3.97, 17.16], [-8.34, 0.0, 18.97], [-5.65, 1.98, 20.0], [-8.34, 3.97, 21.03], [-6.11, 0.0, 22.84], [-7.88, 1.98, 23.87], [-6.14, 3.97, 24.89], [-8.36, 0.09, 26.78], [-5.79, 2.09, 28.05], [-8.75, 3.68, 29.47], [-6.18, 5.84, 7.33], [-7.86, 7.85, 8.24], [-6.12, 9.83, 9.35], [-8.36, 5.94, 11.25], [-5.65, 7.93, 12.26], [-8.34, 9.92, 13.29], [-6.11, 5.95, 15.11], [-7.88, 7.93, 16.13], [-6.11, 9.92, 17.16], [-8.34, 5.95, 18.97], [-5.65, 7.93, 20.0], [-8.34, 9.92, 21.03], [-6.11, 5.95, 22.84], [-7.88, 7.93, 23.87], [-6.1, 9.91, 24.83], [-8.29, 5.81, 27.02], [-5.65, 7.98, 27.67], [-8.42, 10.09, 28.67], [2.75, 11.79, 7.33], [-3.4, 1.9, 8.24], [-1.65, 3.88, 9.35], [0.57, 11.89, 11.25], [-1.18, 1.98, 12.26], [-3.87, 3.97, 13.29], [-1.64, 0.0, 15.11], [-3.42, 1.98, 16.13], [-1.64, 3.97, 17.16], [-3.87, 0.0, 18.97], [-1.18, 1.98, 20.0], [-3.87, 3.97, 21.03], [-1.64, 0.0, 22.84], [-3.42, 1.98, 23.87], [-1.65, 3.97, 24.88], [-3.99, 0.16, 26.89], [-1.12, 2.05, 28.0], [-4.15, 4.16, 28.95], [-1.72, 5.84, 7.33], [-3.4, 7.85, 8.24], [-1.65, 9.83, 9.35], [-3.89, 5.94, 11.25], [-1.18, 7.93, 12.26], [-3.87, 9.92, 13.29], [-1.64, 5.95, 15.11], [-3.42, 7.93, 16.13], [-1.64, 9.92, 17.16], [-3.87, 5.95, 18.97], [-1.18, 7.93, 20.0], [-3.87, 9.92, 21.03], [-1.64, 5.95, 22.84], [-3.42, 7.93, 23.87], [-1.65, 9.92, 24.88], [-3.87, 5.96, 26.8], [-1.08, 7.98, 27.93], [-3.9, 9.98, 28.72], [-10.65, 11.79, 7.33], [-16.8, 1.9, 8.24], [-15.05, 3.88, 9.35], [-12.83, 11.89, 11.25], [-14.58, 1.98, 12.26], [0.59, 3.97, 13.29], [-15.04, 0.0, 15.11], [-16.82, 1.98, 16.13], [-15.04, 3.97, 17.16], [-17.27, 0.0, 18.97], [-14.58, 1.98, 20.0], [0.59, 3.97, 21.03], [-15.04, 0.0, 22.84], [-16.82, 1.98, 23.87], [-15.05, 3.99, 24.86], [-17.31, 0.04, 26.91], [-14.58, 1.97, 27.68], [0.6, 4.04, 28.86], [-15.12, 5.84, 7.33], [1.07, 7.85, 8.24], [2.82, 9.83, 9.35], [0.57, 5.94, 11.25], [-14.58, 7.93, 12.26], [0.59, 9.92, 13.29], [-15.04, 5.95, 15.11], [1.05, 7.93, 16.13], [2.83, 9.92, 17.16], [0.59, 5.95, 18.97], [-14.58, 7.93, 20.0], [0.59, 9.92, 21.03], [-15.04, 5.95, 22.84], [1.05, 7.93, 23.87], [2.78, 9.94, 24.9], [0.64, 6.01, 26.82], [-14.51, 8.02, 27.99], [0.53, 10.04, 28.86], [-5.08, 1.18, 52.97], [2.93, 11.73, 52.98], [-0.22, 2.0, 53.15], [-4.63, 3.67, 53.15], [0.44, 10.45, 52.46], [-2.78, 1.88, 52.07], [1.42, 8.76, 51.61], [-1.41, 9.85, 51.61], [-1.7, 11.68, 51.11], [2.84, 9.96, 51.1], [-0.54, 1.29, 50.45], [-4.86, 2.92, 50.45], [0.09, 9.54, 50.01], [-3.37, 0.29, 49.76], [-8.84, 9.49, 49.42], [-4.99, 7.79, 49.7], [-12.86, 10.8, 49.73], [-12.35, 0.17, 49.48], [-11.69, 8.59, 49.05], [-7.35, 7.02, 49.04], [-6.05, 9.99, 48.65], [-10.61, 11.65, 48.67], [-4.02, 3.98, 48.14], [-0.45, 2.64, 48.15], [-13.68, 0.98, 48.18], [-6.36, 11.82, 48.17], [3.13, 11.01, 48.08], [-5.7, 0.68, 48.08], [-9.54, 7.74, 47.49], [-2.99, 1.43, 47.41], [-8.24, 11.07, 47.15], [0.61, 10.82, 46.9], [-12.09, 7.5, 46.47], [-7.73, 5.95, 46.45], [-7.14, 8.55, 46.43], [-10.75, 9.9, 46.44], [2.51, 11.68, 46.41], [-4.78, 0.85, 46.43], [-5.12, 2.66, 45.98], [-0.61, 1.05, 45.96], [2.94, 10.24, 45.26], [-1.52, 11.83, 45.27], [-3.27, 0.6, 44.91], [-0.02, 9.21, 44.68], [-10.04, 6.31, 44.74], [-6.15, 4.79, 44.71], [-13.97, 7.76, 44.71], [-9.04, 8.97, 44.51], [-10.78, 11.24, 44.16], [-6.33, 9.66, 44.15], [-7.18, 6.93, 43.44], [-11.7, 8.53, 43.46], [-5.16, 1.02, 42.98], [2.92, 11.57, 42.98], [-10.35, 9.79, 43.0], [-7.53, 8.74, 42.99], [-0.23, 2.08, 42.96], [-4.57, 3.64, 42.97], [-8.46, 10.66, 42.51], [0.37, 10.36, 42.3], [-9.32, 8.14, 42.01], [-2.74, 1.89, 41.79], [-10.97, 10.47, 41.36], [-6.61, 8.92, 41.34], [-8.25, 5.58, 41.32], [-11.87, 6.92, 41.33], [1.39, 8.71, 41.3], [-1.43, 9.77, 41.32], [-1.77, 11.58, 40.87], [2.74, 9.97, 40.85], [-0.41, 1.31, 40.15], [-4.87, 2.91, 40.16], [0.08, 9.53, 39.8], [-3.37, 0.29, 39.57], [-8.93, 9.29, 39.62], [-5.04, 7.76, 39.6], [-12.85, 10.73, 39.6], [-12.39, 0.04, 39.4], [-11.89, 8.26, 39.05], [-7.44, 6.68, 39.04], [-6.07, 9.9, 38.33], [-10.58, 11.5, 38.35], [-4.04, 4.0, 37.87], [-0.43, 2.65, 37.87], [-13.7, 0.87, 37.89], [-6.41, 11.71, 37.88], [3.12, 11.01, 37.85], [-5.68, 0.66, 37.86], [-9.56, 7.67, 37.41], [-2.97, 1.51, 37.16], [-8.19, 11.12, 36.92], [0.59, 10.76, 36.8], [-12.1, 7.53, 36.25], [-7.7, 5.89, 36.23], [-7.16, 8.54, 36.3], [-10.75, 9.91, 36.16], [2.5, 11.55, 36.11], [-4.83, 0.76, 36.14], [-5.15, 2.57, 35.63], [-0.61, 0.92, 35.65], [2.79, 9.9, 35.25], [-1.61, 11.51, 35.27], [-3.31, 0.48, 34.83], [-0.13, 8.98, 34.89], [-10.02, 6.31, 34.44], [-6.25, 4.82, 34.45], [-13.9, 7.64, 34.43], [-9.07, 8.96, 34.33], [-10.77, 11.18, 33.93], [-6.36, 9.77, 34.18], [-7.19, 7.06, 33.19], [-11.71, 8.44, 33.01], [-10.39, 9.78, 32.65], [-7.51, 8.94, 32.93], [-8.42, 10.78, 32.39], [-9.24, 8.28, 31.74], [-11.0, 10.69, 31.17], [-6.46, 9.08, 31.35], [-7.39, 6.88, 30.51], [-11.51, 6.72, 30.98], [-2.85, 7.13, 52.97], [0.7, 5.77, 52.98], [2.02, 7.95, 53.15], [-2.39, 9.62, 53.15], [-1.8, 4.5, 52.46], [-0.55, 7.83, 52.07], [-0.81, 2.81, 51.61], [-3.65, 3.9, 51.61], [-3.93, 5.73, 51.11], [0.61, 4.01, 51.1], [1.69, 7.24, 50.45], [-2.63, 8.87, 50.45], [-2.14, 3.59, 50.01], [-1.14, 6.24, 49.76], [-11.07, 3.54, 49.42], [-7.22, 1.84, 49.7], [-15.09, 4.85, 49.73], [-10.11, 6.12, 49.48], [-13.93, 2.64, 49.05], [-9.58, 1.07, 49.04], [-8.28, 4.04, 48.65], [-12.84, 5.7, 48.67], [-1.79, 9.93, 48.14], [1.79, 8.59, 48.15], [-11.45, 6.93, 48.18], [-8.59, 5.87, 48.17], [0.9, 5.06, 48.08], [-3.47, 6.63, 48.08], [-11.77, 1.79, 47.49], [-0.75, 7.38, 47.41], [-10.47, 5.12, 47.15], [-1.62, 4.87, 46.9], [-14.32, 1.55, 46.47], [-5.5, 11.9, 46.45], [-9.37, 2.6, 46.43], [-12.99, 3.95, 46.44], [0.27, 5.73, 46.41], [-2.55, 6.8, 46.43], [-2.88, 8.61, 45.98], [1.62, 7.0, 45.96], [0.71, 4.29, 45.26], [-3.75, 5.88, 45.27], [-1.04, 6.55, 44.91], [-2.26, 3.26, 44.68], [-12.28, 0.36, 44.74], [-3.92, 10.74, 44.71], [-16.2, 1.81, 44.71], [-11.27, 3.02, 44.51], [-13.01, 5.29, 44.16], [-8.56, 3.71, 44.15], [-9.42, 0.98, 43.44], [-13.93, 2.57, 43.46], [-2.92, 6.97, 42.98], [0.69, 5.62, 42.98], [-12.58, 3.84, 43.0], [-9.76, 2.79, 42.99], [2.01, 8.04, 42.96], [-2.34, 9.59, 42.97], [-10.69, 4.7, 42.51], [-1.86, 4.41, 42.3], [-11.56, 2.19, 42.01], [-0.51, 7.84, 41.79], [-13.2, 4.52, 41.36], [-8.85, 2.97, 41.34], [-6.02, 11.53, 41.32], [-14.1, 0.97, 41.33], [-0.84, 2.76, 41.3], [-3.66, 3.82, 41.32], [-4.0, 5.63, 40.87], [0.51, 4.02, 40.85], [1.83, 7.26, 40.15], [-2.64, 8.86, 40.16], [-2.15, 3.58, 39.8], [-1.14, 6.24, 39.57], [-11.16, 3.34, 39.62], [-7.27, 1.81, 39.6], [-15.08, 4.78, 39.6], [-10.15, 5.99, 39.4], [-14.13, 2.31, 39.05], [-9.68, 0.73, 39.04], [-8.3, 3.95, 38.33], [-12.81, 5.55, 38.35], [-1.81, 9.95, 37.87], [1.8, 8.6, 37.87], [-11.46, 6.82, 37.89], [-8.64, 5.76, 37.88], [0.89, 5.06, 37.85], [-3.45, 6.61, 37.86], [-11.81, 1.72, 37.4], [-0.7, 7.44, 37.16], [-10.42, 5.19, 36.9], [-1.67, 4.82, 36.81], [-14.36, 1.53, 36.25], [-9.89, 0.01, 36.28], [-9.36, 2.62, 36.23], [-12.99, 3.92, 36.26], [0.26, 5.63, 36.12], [-2.62, 6.69, 36.13], [-2.89, 8.52, 35.65], [1.65, 6.84, 35.61], [0.48, 3.95, 35.27], [-3.88, 5.57, 35.26], [-1.09, 6.43, 34.83], [-2.35, 3.04, 34.89], [-12.26, 0.41, 34.54], [-3.98, 10.78, 34.54], [-16.21, 1.74, 34.55], [-11.27, 2.95, 34.37], [-12.83, 5.25, 34.16], [-8.57, 3.56, 33.9], [-9.72, 0.89, 33.25], [-14.14, 2.72, 33.22], [-12.7, 3.92, 32.78], [-9.93, 2.77, 32.83], [-10.73, 4.61, 32.34], [-11.82, 2.21, 31.88], [-13.34, 5.0, 31.45], [-9.05, 2.48, 31.09], [-6.11, 11.71, 31.07], [-14.15, 0.98, 31.23]], "relaxed_positions_A": [[-6.18, 11.79, 7.33], [-12.33, 1.9, 8.24], [-10.58, 3.88, 9.35], [-8.36, 11.89, 11.25], [-10.12, 1.98, 12.26], [-12.81, 3.97, 13.29], [-10.57, 0.0, 15.11], [-12.35, 1.98, 16.13], [-10.57, 3.97, 17.16], [-12.81, 0.0, 18.97], [-10.12, 1.98, 20.0], [-12.81, 3.97, 21.03], [-10.57, 0.0, 22.84], [-12.35, 1.98, 23.87], [-10.56, 4.0, 24.89], [-12.77, -0.07, 26.55], [-10.3, 1.92, 27.84], [-12.96, 3.93, 28.68], [-10.65, 5.84, 7.33], [-12.33, 7.85, 8.24], [-10.58, 9.83, 9.35], [-12.83, 5.94, 11.25], [-10.12, 7.93, 12.26], [-12.81, 9.92, 13.29], [-10.57, 5.95, 15.11], [-12.35, 7.93, 16.13], [-10.57, 9.92, 17.16], [-12.81, 5.95, 18.97], [-10.12, 7.93, 20.0], [-12.81, 9.92, 21.03], [-10.57, 5.95, 22.84], [-12.35, 7.93, 23.87], [-10.59, 9.91, 24.87], [-12.76, 5.97, 26.75], [-10.08, 7.85, 27.76], [-12.74, 9.98, 28.93], [-1.72, 11.79, 7.33], [-7.86, 1.9, 8.24], [-6.12, 3.88, 9.35], [-3.89, 11.89, 11.25], [-5.65, 1.98, 12.26], [-8.34, 3.97, 13.29], [-6.11, 0.0, 15.11], [-7.88, 1.98, 16.13], [-6.11, 3.97, 17.16], [-8.34, 0.0, 18.97], [-5.65, 1.98, 20.0], [-8.34, 3.97, 21.03], [-6.11, 0.0, 22.84], [-7.88, 1.98, 23.87], [-6.13, 3.97, 24.89], [-8.39, 0.04, 26.79], [-5.84, 2.02, 27.97], [-8.75, 3.54, 29.51], [-6.18, 5.84, 7.33], [-7.86, 7.85, 8.24], [-6.12, 9.83, 9.35], [-8.36, 5.94, 11.25], [-5.65, 7.93, 12.26], [-8.34, 9.92, 13.29], [-6.11, 5.95, 15.11], [-7.88, 7.93, 16.13], [-6.11, 9.92, 17.16], [-8.34, 5.95, 18.97], [-5.65, 7.93, 20.0], [-8.34, 9.92, 21.03], [-6.11, 5.95, 22.84], [-7.88, 7.93, 23.87], [-6.11, 9.91, 24.84], [-8.27, 5.83, 26.99], [-5.78, 7.91, 27.6], [-8.43, 10.0, 28.67], [2.75, 11.79, 7.33], [-3.4, 1.9, 8.24], [-1.65, 3.88, 9.35], [0.57, 11.89, 11.25], [-1.18, 1.98, 12.26], [-3.87, 3.97, 13.29], [-1.64, 0.0, 15.11], [-3.42, 1.98, 16.13], [-1.64, 3.97, 17.16], [-3.87, 0.0, 18.97], [-1.18, 1.98, 20.0], [-3.87, 3.97, 21.03], [-1.64, 0.0, 22.84], [-3.42, 1.98, 23.87], [-1.65, 3.97, 24.88], [-4.02, 0.09, 26.83], [-1.18, 1.98, 27.86], [-4.13, 4.07, 28.85], [-1.72, 5.84, 7.33], [-3.4, 7.85, 8.24], [-1.65, 9.83, 9.35], [-3.89, 5.94, 11.25], [-1.18, 7.93, 12.26], [-3.87, 9.92, 13.29], [-1.64, 5.95, 15.11], [-3.42, 7.93, 16.13], [-1.64, 9.92, 17.16], [-3.87, 5.95, 18.97], [-1.18, 7.93, 20.0], [-3.87, 9.92, 21.03], [-1.64, 5.95, 22.84], [-3.42, 7.93, 23.87], [-1.66, 9.93, 24.89], [-3.93, 5.92, 26.75], [-1.16, 7.93, 27.78], [-3.96, 9.9, 28.67], [-10.65, 11.79, 7.33], [-16.8, 1.9, 8.24], [-15.05, 3.88, 9.35], [-12.83, 11.89, 11.25], [-14.58, 1.98, 12.26], [0.59, 3.97, 13.29], [-15.04, 0.0, 15.11], [-16.82, 1.98, 16.13], [-15.04, 3.97, 17.16], [-17.27, 0.0, 18.97], [-14.58, 1.98, 20.0], [0.59, 3.97, 21.03], [-15.04, 0.0, 22.84], [-16.82, 1.98, 23.87], [-15.05, 3.98, 24.85], [-17.32, -0.02, 26.84], [-14.57, 1.91, 27.62], [0.55, 3.99, 28.75], [-15.12, 5.84, 7.33], [1.07, 7.85, 8.24], [2.82, 9.83, 9.35], [0.57, 5.94, 11.25], [-14.58, 7.93, 12.26], [0.59, 9.92, 13.29], [-15.04, 5.95, 15.11], [1.05, 7.93, 16.13], [2.83, 9.92, 17.16], [0.59, 5.95, 18.97], [-14.58, 7.93, 20.0], [0.59, 9.92, 21.03], [-15.04, 5.95, 22.84], [1.05, 7.93, 23.87], [2.79, 9.93, 24.9], [0.6, 5.96, 26.74], [-14.46, 7.97, 27.94], [0.48, 9.97, 28.75], [-5.08, 1.18, 52.94], [2.93, 11.73, 52.94], [-0.22, 2.0, 53.11], [-4.62, 3.68, 53.12], [0.44, 10.45, 52.42], [-2.78, 1.88, 52.03], [1.42, 8.76, 51.58], [-1.41, 9.85, 51.58], [-1.7, 11.68, 51.07], [2.84, 9.96, 51.07], [-0.54, 1.29, 50.41], [-4.86, 2.92, 50.42], [0.09, 9.54, 49.97], [-3.37, 0.29, 49.73], [-8.84, 9.49, 49.38], [-4.98, 7.79, 49.67], [-12.85, 10.8, 49.69], [-12.35, 0.17, 49.44], [-11.69, 8.59, 49.02], [-7.35, 7.02, 49.0], [-6.04, 9.99, 48.61], [-10.61, 11.65, 48.64], [-4.02, 3.98, 48.11], [-0.45, 2.64, 48.11], [-13.68, 0.98, 48.15], [-6.35, 11.82, 48.13], [3.13, 11.01, 48.04], [-5.7, 0.68, 48.05], [-9.54, 7.74, 47.46], [-2.99, 1.43, 47.37], [-8.24, 11.07, 47.11], [0.61, 10.82, 46.87], [-12.09, 7.5, 46.43], [-7.73, 5.95, 46.42], [-7.14, 8.56, 46.4], [-10.75, 9.9, 46.4], [2.51, 11.68, 46.38], [-4.78, 0.85, 46.39], [-5.11, 2.66, 45.94], [-0.61, 1.05, 45.92], [2.95, 10.24, 45.22], [-1.52, 11.83, 45.23], [-3.27, 0.6, 44.87], [-0.02, 9.21, 44.64], [-10.04, 6.32, 44.7], [-6.15, 4.79, 44.67], [-13.97, 7.76, 44.67], [-9.04, 8.97, 44.47], [-10.77, 11.24, 44.12], [-6.32, 9.66, 44.12], [-7.18, 6.93, 43.4], [-11.69, 8.53, 43.43], [-5.16, 1.02, 42.95], [2.92, 11.58, 42.94], [-10.35, 9.79, 42.97], [-7.52, 8.74, 42.96], [-0.23, 2.09, 42.92], [-4.57, 3.64, 42.93], [-8.46, 10.66, 42.47], [0.37, 10.36, 42.26], [-9.32, 8.14, 41.97], [-2.74, 1.89, 41.76], [-10.97, 10.47, 41.32], [-6.61, 8.92, 41.31], [-8.25, 5.58, 41.28], [-11.87, 6.92, 41.29], [1.39, 8.71, 41.27], [-1.43, 9.77, 41.28], [-1.76, 11.58, 40.83], [2.74, 9.97, 40.81], [-0.4, 1.32, 40.11], [-4.87, 2.91, 40.12], [0.08, 9.53, 39.76], [-3.37, 0.29, 39.53], [-8.92, 9.29, 39.59], [-5.03, 7.76, 39.56], [-12.85, 10.73, 39.56], [-12.39, 0.04, 39.36], [-11.89, 8.26, 39.01], [-7.44, 6.68, 39.01], [-6.06, 9.9, 38.29], [-10.58, 11.5, 38.32], [-4.04, 4.0, 37.84], [-0.43, 2.65, 37.83], [-13.7, 0.87, 37.86], [-6.41, 11.71, 37.84], [3.12, 11.01, 37.81], [-5.68, 0.66, 37.82], [-9.56, 7.67, 37.34], [-2.97, 1.5, 37.13], [-8.2, 11.1, 36.87], [0.6, 10.78, 36.76], [-12.08, 7.52, 36.2], [-7.71, 5.9, 36.18], [-7.15, 8.53, 36.3], [-10.75, 9.92, 36.14], [2.49, 11.55, 36.09], [-4.82, 0.76, 36.11], [-5.14, 2.59, 35.61], [-0.6, 0.92, 35.62], [2.77, 9.91, 35.21], [-1.59, 11.53, 35.22], [-3.29, 0.51, 34.8], [-0.11, 9.0, 34.84], [-10.01, 6.3, 34.47], [-6.21, 4.79, 34.46], [-13.93, 7.65, 34.43], [-9.1, 8.96, 34.23], [-10.74, 11.2, 33.8], [-6.37, 9.76, 34.13], [-7.23, 7.04, 33.14], [-11.73, 8.44, 32.96], [-10.4, 9.75, 32.59], [-7.52, 8.94, 32.9], [-8.41, 10.76, 32.31], [-9.26, 8.26, 31.66], [-11.01, 10.61, 31.06], [-6.49, 9.03, 31.29], [-7.39, 6.81, 30.57], [-11.49, 6.72, 31.02], [-2.84, 7.13, 52.94], [0.7, 5.78, 52.94], [2.02, 7.95, 53.11], [-2.39, 9.63, 53.12], [-1.8, 4.5, 52.42], [-0.55, 7.83, 52.03], [-0.81, 2.81, 51.58], [-3.64, 3.9, 51.58], [-3.93, 5.73, 51.07], [0.61, 4.01, 51.07], [1.69, 7.24, 50.41], [-2.62, 8.87, 50.42], [-2.14, 3.59, 49.97], [-1.13, 6.24, 49.73], [-11.07, 3.54, 49.38], [-7.22, 1.84, 49.67], [-15.09, 4.85, 49.69], [-10.11, 6.12, 49.44], [-13.93, 2.64, 49.02], [-9.58, 1.07, 49.0], [-8.28, 4.04, 48.61], [-12.84, 5.7, 48.64], [-1.79, 9.93, 48.11], [1.79, 8.59, 48.11], [-11.45, 6.93, 48.15], [-8.59, 5.87, 48.13], [0.9, 5.06, 48.04], [-3.46, 6.63, 48.05], [-11.77, 1.79, 47.46], [-0.75, 7.38, 47.37], [-10.47, 5.12, 47.11], [-1.62, 4.87, 46.87], [-14.32, 1.55, 46.43], [-5.5, 11.9, 46.42], [-9.37, 2.61, 46.4], [-12.98, 3.95, 46.4], [0.27, 5.73, 46.38], [-2.55, 6.8, 46.39], [-2.88, 8.61, 45.94], [1.63, 7.0, 45.92], [0.71, 4.29, 45.22], [-3.75, 5.88, 45.23], [-1.04, 6.55, 44.87], [-2.26, 3.26, 44.64], [-12.27, 0.37, 44.7], [-3.92, 10.74, 44.67], [-16.2, 1.81, 44.67], [-11.27, 3.02, 44.47], [-13.01, 5.29, 44.12], [-8.56, 3.71, 44.12], [-9.41, 0.98, 43.4], [-13.93, 2.58, 43.43], [-2.92, 6.98, 42.95], [0.69, 5.63, 42.94], [-12.58, 3.84, 42.97], [-9.76, 2.79, 42.96], [2.01, 8.04, 42.92], [-2.33, 9.59, 42.93], [-10.69, 4.71, 42.47], [-1.86, 4.41, 42.26], [-11.56, 2.19, 41.97], [-0.5, 7.84, 41.76], [-13.2, 4.52, 41.32], [-8.85, 2.97, 41.31], [-6.02, 11.53, 41.28], [-14.1, 0.97, 41.29], [-0.84, 2.76, 41.27], [-3.66, 3.82, 41.28], [-4.0, 5.63, 40.83], [0.51, 4.02, 40.81], [1.83, 7.27, 40.11], [-2.64, 8.86, 40.12], [-2.15, 3.58, 39.76], [-1.14, 6.24, 39.53], [-11.16, 3.34, 39.59], [-7.27, 1.81, 39.56], [-15.08, 4.78, 39.56], [-10.15, 5.99, 39.36], [-14.12, 2.31, 39.01], [-9.67, 0.73, 39.01], [-8.3, 3.95, 38.29], [-12.81, 5.55, 38.32], [-1.81, 9.95, 37.84], [1.8, 8.6, 37.83], [-11.46, 6.82, 37.86], [-8.64, 5.76, 37.84], [0.89, 5.06, 37.81], [-3.45, 6.61, 37.82], [-11.81, 1.71, 37.34], [-0.7, 7.43, 37.13], [-10.43, 5.17, 36.86], [-1.66, 4.84, 36.77], [-14.34, 1.52, 36.2], [-9.91, 0.0, 36.23], [-9.34, 2.59, 36.27], [-13.0, 3.93, 36.21], [0.26, 5.63, 36.09], [-2.6, 6.69, 36.1], [-2.88, 8.53, 35.63], [1.66, 6.85, 35.58], [0.48, 3.96, 35.22], [-3.86, 5.59, 35.2], [-1.07, 6.46, 34.79], [-2.34, 3.05, 34.85], [-12.25, 0.38, 34.54], [-3.94, 10.75, 34.52], [-16.24, 1.74, 34.53], [-11.26, 2.92, 34.31], [-12.74, 5.25, 34.04], [-8.54, 3.5, 33.9], [-9.71, 0.86, 33.19], [-14.12, 2.73, 33.2], [-12.67, 3.88, 32.71], [-9.91, 2.75, 32.87], [-10.66, 4.55, 32.26], [-11.83, 2.17, 31.83], [-13.28, 4.9, 31.31], [-9.02, 2.38, 31.06], [-6.12, 11.7, 31.08], [-14.18, 0.93, 31.3]], "largest_force_eV_per_A": 0.027}, "notes_on_the_results": {"warnings": ["Ba₄Ta₂O₉'s bare levels, and so the dipole, are those of its partly filled plane, and may be far from a real surface's. So may the line-up, where the crystals hardly bond.", "The joined cell has rearranged, moving an atom of Ba in Ba₄Ta₂O₉ by 1.6 Å, and another search could end elsewhere."]}, "run_times": ["structure search with the learned potential PET-MAD and D3 (384 atoms): 1,111 s on 16 vCPUs (Intel Xeon).", "r²SCAN+rVV10 potentials and edges of a bulk crystal in our DFT code, 2 runs (3 to 30 atoms): 4 to 9 s each on 16 vCPUs (AMD EPYC).", "HSE06 band edges of a bulk crystal in our DFT code (3 atoms): 7 s on 16 vCPUs (AMD EPYC).", "HSE06 band edges of a bulk crystal in our DFT code (30 atoms): 21 s on 60 vCPUs (AMD EPYC).", "r²SCAN+rVV10 relaxation of a slab in our DFT code, 2 runs (384 atoms): 4,286 to 4,328 s each on 60 vCPUs (Intel Xeon).", "r²SCAN+rVV10 single point of a slab in our DFT code (384 atoms): 1,774 s on 60 vCPUs (Intel Xeon).", "r²SCAN+rVV10 relaxation of a slab in our DFT code, 2 runs (144 to 240 atoms): 713 to 864 s each on 16 vCPUs (Intel Xeon).", "r²SCAN+rVV10 single point of a slab in our DFT code, 2 runs (144 to 240 atoms): 178 to 332 s each on 16 vCPUs (Intel Xeon)."]}